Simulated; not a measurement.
{"formula": "La5Zr3N8", "space_group": "R-3m", "property": "plasma frequency and Fermi velocity", "method": {"name": "r²SCAN", "program": "The DFT code and BoltzTraP2 26.3.1", "known_error": "In our tests on 28 metals, its plasma frequencies missed the measured ones by 13% in the median and were mostly too high, most of all in the magnets Fe and FeSn, at 1.7 and 2.6 times the measured."}, "notes": ["BoltzTraP2 interpolated the bands from 231 irreducible k-points. The sums over the Fermi surface are at 300 K, without spin–orbit coupling. The plasma frequency is Drude's, unscreened. All electrons are taken to have one mean free path λ, which isn't calculated. Correlations that make electrons heavier are left out."], "structure": {"cell": {"a": 6.989, "c": 17.656}, "sites": [["La", "3a", 0, 0, 0], ["La", "3b", 0, 0, 0.5], ["La", "9d", 0.5, 0, 0.5], ["Zr", "9e", 0.5, 0, 0], ["N", "6c", 0, 0, 0.2621], ["N", "18h", 0.1547, 0.8453, 0.5953]], "relaxed_in": "r²SCAN", "starting_structure": "a guess, made by putting other elements into a known structure and scaling its cell"}, "values": {"plasma_frequency_eV": 4.56, "rms_fermi_velocity_1e5_m_per_s": 7.01, "resistivity_times_mean_free_path_1e-16_ohm_m2": 17.2, "lowest_plasma_frequency_eV": 4.4, "highest_plasma_frequency_eV": 4.64, "resistivity_times_mean_free_path_along_best_axis_1e-16_ohm_m2": 16.7, "resistivity_times_mean_free_path_along_worst_axis_1e-16_ohm_m2": 18.3}, "ground_state": {"method": "r²SCAN", "program": "dft", "energy_above_hull_meV_per_atom": 55, "magnetic_order": "none"}, "notes_on_the_results": {"notes": ["The plasma frequency is 4.64 eV in the ab plane and 4.40 along c, with a root mean square of 4.56. On their own k-mesh, these sums have 0.25 states per eV and atom at the Fermi level.", "The resistivity times λ is 16.7 × 10⁻¹⁶ Ω m² in the ab plane and 18.3 along c, with a harmonic mean of 17.2."]}, "run_times": {"this_property": ["r²SCAN single point with band energies, 5 runs (16 atoms, 6×6×6 k-mesh): from 10 s (bands at 111 k-points) to 25 s (bands at 320 k-points) on 16 vCPUs (AMD EPYC), summing to 88 s.", "BoltzTraP2, band interpolation and Boltzmann transport, 3 runs (16 atoms): from 5 s (4 bands, 231 irreducible k-points) to 6 s (5 bands, 111 irreducible k-points) on 4 vCPUs (AMD EPYC), summing to 17 s.", "Together these used 25 vCPU-minutes."]}}